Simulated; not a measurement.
{"property": "migration barrier, by several methods", "host": "AlAs", "host_structure": "zinc-blende", "defect": "interstitial Cu", "charge": 1, "unpaired_electrons": 0, "definition": "The highest point of the lowest path that was found on which the guest can travel without end in at least one direction, counted from the defect's lowest form (a form is a relaxed local minimum), at a fixed charge and spin. As for diffusion in equilibrium, the path needn't pass through that form, though a guest that starts there has to get out of it first. The guest may take a host atom's site while that atom stays beside it (within 3.3 Å for the lowest form, unless the path has a lower one, and about 4.7 Å on the way, or 0.3 Å more in the larger cell). It leaves out the energy to form the defect, and any trapping at others. That path is r²SCAN's, for travel in all three dimensions. A rough first look in r²SCAN tried the charges +2, +1 and 0, and set aside +2, for which it had no lowest form that held its carriers. This one was taken as the lowest of the rest over part of the gap. It needn't be the stable one at a given Fermi level.", "in_every_method": "The structures are r²SCAN's, in fixed supercells on the host's r²SCAN lattice, and the other methods' values are at those. A method shares the doubts of those that it builds on. There is no zero-point, thermal or spin–orbit term, and the two functionals have no added dispersion term. The values are for supercells with no spin polarisation, and a state with opposite moments on two parts of the defect can be lower. A charged cell has a uniform background, and no correction, which would nearly cancel in a barrier.", "check_against_measurements": "The measured barriers were of guests and vacancies, mostly in silicon, all under 2.1 eV, and none of a halogen. RPA+ and CCSD(T) came no nearer than r²SCAN. The search can miss a lower form or path, which no later method would mend, and a measured barrier can include trapping or be along a harder direction.", "methods": [{"method": "r²SCAN", "program": "dft", "how": "Plane-wave PAW DFT, on the host's r²SCAN lattice, with the supercell fixed and all atoms free. Forms were relaxed from many starts and joined by climbing-image elastic bands, in r²SCAN at 420 eV, in 64 sites with 2×2×2 k-points. The search then went on from its low forms and hops in 216 sites with one mean-value k-point. In all it took 40 relaxations and 10 bands in r²SCAN. r²SCAN's barrier is from single points on the deciding structures, at 520 eV with 2×2×2 k-points. Those runs were made earlier, and aren't among the times below.", "known_error": "It missed 20 measured barriers in covalent semiconductors by 0.11 eV on average (at worst 0.75 too low).", "barrier_eV": 0.37}, {"method": "HSE06", "program": "dft", "how": "r²SCAN's value, plus the change from r²SCAN to HSE06 in self-consistent single points, in 64 sites at 520 eV with 2×2×2 k-points.", "known_error": "It missed 20 measured barriers in covalent semiconductors by 0.14 eV on average (at worst 0.76 too low).", "barrier_eV": 0.33}, {"method": "RPA+ on r²SCAN's orbitals", "program": "dft", "how": "r²SCAN's value, plus the change from r²SCAN to exact exchange with random-phase correlation and a local short-range correction, evaluated once on r²SCAN's orbitals. That is for the whole cell of 64 sites at 500 eV, without the cores' correlation, at the one k-point (½, ½, 0).", "known_error": "It missed 19 measured barriers in covalent semiconductors by 0.11 eV on average (at worst 0.78 too low). Another k-point moved its change by up to 0.24 eV in a test with a small gap, and by 0.03 or less in four others.", "barrier_eV": 0.38, "each_run_with_its_scf": ["15.3 minutes on 32 vCPUs, with 19 GiB", "15.1 minutes on 32 vCPUs, with 19 GiB"]}, {"method": "RPA+ on HSE06's orbitals", "program": "dft", "how": "HSE06's value, plus the change from HSE06 to exact exchange with random-phase correlation and a local short-range correction, evaluated once on HSE06's orbitals. That is for the whole cell of 64 sites at 500 eV, without the cores' correlation, at the one k-point (½, ½, 0).", "known_error": "It missed 20 measured barriers in covalent semiconductors by 0.11 eV on average (at worst 0.77 too low). Other k-points moved its change by up to 0.05 eV in five hops in Si and Ge.", "barrier_eV": 0.38, "each_run_with_its_scf": ["21.8 minutes on 32 vCPUs, with 25 GiB", "21.0 minutes on 32 vCPUs, with 25 GiB"]}, {"method": "CCSD(T) embedded in RPA+", "program": "dft", "how": "The value in RPA+ on HSE06's orbitals, plus the change when coupled cluster with singles, doubles and perturbative triples replaces it for 90 electrons on and around 1 Cu, 4 As and 4 Al, in the same cell and at the same k-point. It keeps about 8 to 11 virtual natural orbitals for each occupied one, with an MP2 correction for more. The rest of the crystal stays in RPA+.", "known_error": "It missed 20 measured barriers in covalent semiconductors by 0.11 eV on average (at worst 0.73 too low). A larger region or more virtual orbitals moved it by up to 0.03 eV in five simple closed-shell hops.", "doubts": ["Some of these results are doubtful; see the notes after them."], "barrier_eV": 0.58, "each_run_with_its_scf_and_rpa": ["60.1 minutes on 60 vCPUs, with 64 GiB", "117.6 minutes on 60 vCPUs, with 64 GiB"], "notes_on_the_results": {"doubts": ["The region's orbitals weren't clearly set apart from the rest in both structures, so the two regions may not be alike."]}}], "warnings_in_those_runs": {"correlation_precision": "With these settings, the correlated method runs partly below double precision."}, "structures": {"about": "r²SCAN's places in the smaller cell, in Å, of the atoms near the change, at the minimum and then at the saddle, where like atoms are paired by nearness. The saddle needn't lie beside the minimum, so the arrows needn't show a single hop, and an atom's periodic image may be nearer to the guest than the place that is shown. A star marks CCSD(T)'s region.", "unit_cell_ang": [[5.678, 0.0, 0.0], [0.0, 5.678, 0.0], [0.0, 0.0, 5.678]], "supercell_ang": [[0.0, -11.356, 0.0], [-11.356, 0.0, 0.0], [0.0, 0.0, -11.356]], "atoms": ["Cu* 0.00 0.00 0.00 → -1.36 -1.37 -1.36", "As* -1.43 -1.44 1.44 → -1.41 -1.41 1.41", "As* -1.43 1.44 -1.44 → -1.41 1.41 -1.42", "As* 1.45 -1.43 -1.44 → 1.42 -1.41 -1.42", "As* 1.45 1.44 1.44 → 1.44 1.43 1.42", "Al* -2.87 0.01 0.00 → -2.90 0.07 0.06", "Al* 0.01 -2.88 0.00 → 0.08 -2.90 0.06", "Al* 0.01 0.00 -2.88 → 0.07 0.07 -2.91", "Al* -2.83 -2.84 -2.84 → -2.87 -2.88 -2.88", "As -4.25 -1.42 -1.43 → -4.24 -1.41 -1.42", "As -1.41 -4.26 -1.43 → -1.40 -4.24 -1.42", "Al 0.01 0.01 2.88 → 0.02 0.02 2.84", "As -1.41 -1.42 -4.26 → -1.40 -1.41 -4.25", "Al 0.01 2.89 0.00 → 0.02 2.84 0.01", "Al 2.90 0.00 0.00 → 2.85 0.02 0.01"]}, "run_times": ["r²SCAN single point, in the DFT code, 2 runs (65 atoms): 25 to 31 s each on 16 vCPUs (AMD EPYC).", "HSE06 single point, in the DFT code, 2 runs (65 atoms): 152 to 164 s each on 16 vCPUs (AMD EPYC).", "RPA+ single point on r²SCAN's orbitals, in the DFT code, 2 runs (65 atoms): 909 to 922 s each on 32 vCPUs (AMD EPYC).", "RPA+ single point on HSE06's orbitals, in the DFT code, 2 runs (65 atoms): 1,262 to 1,310 s each on 32 vCPUs (AMD EPYC).", "CCSD(T) within RPA+ single point on HSE06's orbitals, in the DFT code, 2 runs (65 atoms): 3,609 to 7,059 s each on 60 vCPUs (AMD EPYC, Intel Xeon)."]}